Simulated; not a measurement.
{"formula": "TiMn6Al6", "space_group": "Imm2", "property": "altermagnetism and spin splitting", "method": {"name": "r²SCAN", "program": "dft", "known_error": "Its classing of a given order agreed with a second analysis for all 137 antiferromagnets in our tests, so it is as sure as the calculated order and structure."}, "notes": ["The remaining notes are on the crystal's structure and ground state.", "r²SCAN can give a metal moments that are too large, or that the real one lacks, and can choose the wrong order."], "values": {"is_altermagnet": false, "largest_spin_moment_within_a_sphere_μB": 2.96, "best_other_order_less_best_altermagnet_meV_per_magnetic_atom": -58}, "structure": {"cell": {"a": 8.591, "b": 8.817, "c": 5.03}, "sites": [["Ti", "2a", 0, 0, 0], ["Mn", "4c", 0.2399, 0, 0.4893], ["Mn", "8e", 0.2478, 0.2541, 0.2213], ["Al", "4c", 0.3359, 0, 0.0041], ["Al", "4d", 0, 0.176, 0.4754], ["Al", "4d", 0, 0.3455, 0.9565]], "relaxed_in": "r²SCAN", "starting_structure": "a guess, made by putting other elements into a known structure and scaling its cell"}, "ground_state": {"method": "r²SCAN", "program": "dft", "energy_above_hull_meV_per_atom": 113, "magnetic_order": "antiferromagnetic"}, "notes_on_the_results": {"notes": ["In the calculated order, spins are opposed in all of the Mn1–Mn2 pairs at 2.46 Å and in all of the Mn2–Mn2 pairs at 2.52 Å. An element's sites are numbered as they come in the structure. The real crystal's pattern can be another.", "It isn't an altermagnet, since a translation takes one spin's atoms to the other's, which makes the two spins' bands the same at every k-point. Of the orders that were searched, the best altermagnet lies 58 meV per Mn higher. That compares the best order of each sort on the structure and k-points of the search's rougher runs, and so leaves out what each gains by relaxing.", "The remaining notes are on the crystal's structure and ground state.", "The crystal's relaxation began in space group Immm with 13 atoms in the primitive cell, and didn't keep that symmetry.", "Against the structure on which the magnetic orders were first compared, the lowest one's relaxation shifts atoms by up to 0.13 Å."]}}